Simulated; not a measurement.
{"property": "local vibrational modes of a defect", "host": "θ-Al₂O₃", "formula": "Al2O3", "defect": "Mg on a site of Al paired with an interstitial H", "symbol": "Mg_Al–H_i", "charge": "0", "space_group_of_the_host": "C2/m", "series": ["Local modes of an interstitial H paired with another defect, in θ-Al₂O₃", "Local modes of Mg_Al–H_i in θ-Al₂O₃, by charge", "Local modes of Mg_Al–H_i(0) across hosts"], "method": "Every value is calculated by DFT, and not measured, in the plane-wave PAW program VASP 6.6.1, and is in the meta-GGA r²SCAN unless it's under another method's name. The cell has 100 sites, on the lattice of r²SCAN in our DFT code, with one mean-value k-point, a cutoff of 500 eV and the PAW files Al, H_GW, Mg and O_GW_new. Each run began with a rough one in PBEsol. The form and spin that it starts from were the lowest at this charge in HSE06, in a search of many sites, shapes and spins in our DFT code, on an earlier build, in which this charge is stable for some Fermi levels. That leaves out states whose carrier spreads into the host's bands. Such a search misses a lower form in about 4% of cases. r²SCAN relaxed that start, and moved the light atom (H#1) by ±0.02 Å along three axes. The other force constants began as the perfect supercell's in r²SCAN, with guessed springs for new bonds. Those that a local mode needs were then calculated, by further moves along it, until at least 95% of it lay along calculated moves. That analysis is by our own code. To compare methods, the screened hybrid HSE06 and the GGAs PBEsol and RPBE were each set to relax the defect in that cell, and to move it there along the highest of those modes, up to three (only the highest of a degenerate set), allowing for a small change in their shape. All keep that one lattice. Each method's own would change its values. A stretch's anharmonic levels solve Schrödinger's equation on r²SCAN's curve along that mode alone. That leaves out its coupling to bends, rotation and the neighbours' own motion, which matters most for H between two atoms or in a strong hydrogen bond. There is no dispersion term, spin–orbit coupling, temperature or zero-point expansion of the lattice.", "lab_check": "For modes of H, r²SCAN passed a check against 43 measured lines, mostly stretches, in Si, Ge, III–V and II–VI compounds and oxides. Taking the anharmonic fundamental where one is given, it was 3.3% off on average and 12% at worst, and its changes between defects in one host were 15% off, with the right sign in all 61 that were over 3%. Ten of those stretches have only a harmonic value, which was 5% too high on average. With the same anharmonic shifts, HSE06 was about 4% off (mostly too high), PBEsol 6% (mostly too low) and RPBE 3%. Over both H and heavier atoms, 45 isotope shifts were 4.6% off. Most of the measured lines were read in abstracts, reviews and tables, and no mode in a gap of the host's bands was among them.", "known_error": "In 95 defects in oxides, nitrides and other crystals with wide gaps, a cell of about twice this size changed local modes by 0.5% on average and 2.6% at most, but for one that relaxed otherwise. A 2×2×2 k-mesh changed those of about 120 defects by 0.2% on average and 3% at most. Harder PAW files at 950 eV changed 115 defects' modes by 0.5% on average and 7% at most. Moving every atom changed three defects' by at most 0.2%. A mode near a band's edge can count as local in one cell and not in another, and one can be missed if it's weakly localised, above all in a gap, or if it lies mostly on a displaced neighbour. Under 1,000 cm⁻¹ HSE06's values, which come from its forces, are now and then rough. ", "definitions": "A local mode here lies outside the perfect crystal's phonon bands (over 1% above their top, or in a gap and 2.5% clear of them), and has at least 30% of its kinetic energy on the light atoms and their neighbours. The defect's other atoms may have modes of their own, which are given apart, and only where they were calculated and lie over 2% above the bands. The point group is that of the atoms within about 3 Å of the defect, to 0.05 Å. Modes that it makes degenerate are given as one, at their mean, since the cell's shape and its k-points can split them, and can lower the point group too. Wavenumbers are harmonic unless they're called anharmonic, and are for each element's commonest isotope. Whether a mode shows in infrared absorption or Raman scattering isn't calculated. A light atom's force constants and own wavenumbers are with every other atom held, along its three principal axes, and aren't lines of a spectrum. Its quartiles are those of the wavenumbers among which its kinetic energy along that axis is shared once all atoms move. Inside the host's bands these are rough, since they rest mostly on the perfect crystal's force constants, and are no sharp lines. A small v is a vacancy.", "structure_in_r²SCAN": {"shape": "One Mg lies on a 6-fold site of Al, with 6 O at 1.96 to 2.17 Å. One H lies between the sites, with 1 O at 0.99 Å. Those two atoms are 2.85 Å apart.", "point_group": "C1", "atoms_Å": {"H#1": "0.000 0.000 0.000", "O#2": "0.907 0.309 -0.237", "Mg#3": "1.345 1.968 -1.559", "O#4": "-1.343 -0.929 0.721"}, "largest_force_left_eV/Å": 0.006}, "electrons_in_r²SCAN": {"net_spin_μB": 0, "least_gap_within_one_spin_at_the_k_point_eV": 6.26, "energies_of_other_net_spins_above_it_unrelaxed_eV": {"2 μB": 6.27}}, "top_of_the_host's_phonon_bands_in_r²SCAN": "955 cm⁻¹, from the force constants of a perfect cell of 190 sites. Those lack the long-range field of the longest longitudinal optical waves, which may lie higher, or in a gap. Without that field a gap among the optical bands can also close, and a mode in it then isn't listed.", "local_modes": [{"r²SCAN_wavenumber_cm⁻¹": 3297, "degeneracy": 1, "lies": "245% above the host's phonon bands", "motion": "It mainly stretches O#2–H#1.", "shares_of_its_kinetic_energy": {"H#1": 0.94, "O#2": 0.06}, "moves_for_a_longest_of_1": {"H#1": "-0.95 -0.27 0.17", "O#2": "0.06 0.02 -0.01"}, "changes_of_bonds_with_those_moves": {"H#1–O#2": 1.06}, "isotopes_in_r²SCAN": [{"change": "D in place of H at H#1", "wavenumber_cm⁻¹": 2400, "shift_cm⁻¹": -896.7, "ratio_of_H's_to_D's": 1.374}, {"change": "¹⁸O in place of ¹⁶O at O#2", "wavenumber_cm⁻¹": 3286, "shift_cm⁻¹": -10.6}], "anharmonic_in_r²SCAN": {"fundamental_cm⁻¹": "not given, as the stretch pulls on the neighbours too hard for one coordinate to describe it, which makes its harmonic value rough too", "change_in_O#2–H#1_in_Å_and_energy_in_eV": ["-0.263 2.860", "-0.132 0.474", "0.000 0.000", "0.132 0.236", "0.263 0.682", "0.395 1.123", "0.527 1.483"]}, "by_method_cm⁻¹": {"r²SCAN": 3297, "HSE06": 3387, "PBEsol": 2872, "RPBE": 3101}, "methods'_range_as_%_of_their_mean": 16.3}, {"r²SCAN_wavenumber_cm⁻¹": 1236, "degeneracy": 1, "lies": "29% above the host's phonon bands", "motion": "H#1 moves across its bond to O#2: a bend, or wag.", "shares_of_its_kinetic_energy": {"H#1": 0.93, "O#2": 0.04}, "moves_for_a_longest_of_1": {"H#1": "0.12 0.27 0.96"}, "isotopes_in_r²SCAN": [{"change": "D in place of H at H#1", "no_value": "It then mixes with other modes, or no longer counts as local."}, {"change": "¹⁸O in place of ¹⁶O at O#2", "wavenumber_cm⁻¹": 1234, "shift_cm⁻¹": -2.4}], "by_method_cm⁻¹": {"r²SCAN": 1236, "HSE06": 1240, "PBEsol": 1271, "RPBE": 1242}, "methods'_range_as_%_of_their_mean": 2.8}], "light_atoms_in_r²SCAN": [{"atom": "H#1", "neighbours_Å": {"O#2": 0.987}, "nearest_N_O_or_F_that_it_faces": "O#4, at 1.79 Å from it and 2.74 Å from O#2, with an angle of 162° at the H", "principal_axes": [{"axis": "-0.95 -0.27 0.16", "force_constant_eV/Å²": 38.0, "own_wavenumber_cm⁻¹": 3201, "quartiles_cm⁻¹": [3300, 3300, 3300]}, {"axis": "0.09 0.28 0.96", "force_constant_eV/Å²": 5.37, "own_wavenumber_cm⁻¹": 1204, "quartiles_cm⁻¹": [1240, 1240, 1240]}, {"axis": "-0.30 0.92 -0.24", "force_constant_eV/Å²": 1.8, "own_wavenumber_cm⁻¹": 696, "quartiles_cm⁻¹": [570, 770, 790]}], "harmonic_zero_point_energy_saved_by_D_meV": 90}], "bonds_by_method_Å": {"H#1–O#2": {"r²SCAN": 0.987, "HSE06": 0.983, "PBEsol": 1.02, "RPBE": 1.0}, "H#1···O#4": {"r²SCAN": 1.785, "HSE06": 1.784, "PBEsol": 1.655, "RPBE": 1.712}}, "host_crystal": {"primitive_cell_Å": ["0.0000 2.9100 0.0000", "-1.3533 0.0000 5.4554", "5.9045 -1.4550 -0.0128"], "supercell_matrices": {"100 sites": [[-2, 1, 1], [-3, -1, -1], [0, -2, 0]]}}, "run_times": ["r²SCAN relaxation, force constants and local modes, in VASP, in the small cell (101 atoms): 2,066 s on 16 vCPUs (AMD EPYC).", "HSE06 relaxation and displacements, in VASP, in the small cell (101 atoms): 1,485 s on 32 vCPUs (Intel Xeon).", "PBEsol relaxation and displacements, in VASP, in the small cell (101 atoms): 404 s on 16 vCPUs (Intel Xeon).", "RPBE relaxation and displacements, in VASP, in the small cell (101 atoms): 446 s on 16 vCPUs (Intel Xeon).", "r²SCAN single point at another spin, in VASP, in the small cell (101 atoms): 234 s on 16 vCPUs (Intel Xeon)."]}